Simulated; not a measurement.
{"material": "I4/mmm BaO₂(001) on Pm-3m BaSnO₃(100)", "family": "junctions of semiconductors and insulators", "design": {"substrate": "BaSnO3", "film": "BaO2", "fit": 1}, "method": "One abrupt interface between two stoichiometric slabs in vacuum, at 0 K, with the film strained to the substrate. Indices are on the axes of each space group's standard setting. Each crystal was relaxed beforehand in r²SCAN+rVV10 in VASP. The learned potential PET-MAD ranked its faces and endings, and with D3 chose the arrangement, and but for magnetic metals and some other magnets set the film's thinning and inner displacements and each slab's far face, which DFT holds as they are. r²SCAN+rVV10 in our DFT code (PAW, 480 eV, dipole correction) relaxed up to 6 Å on each side of the interface, and the same atoms of each slab alone, for up to three pairs of endings. The values are those of the pair with the highest work of separation less the cost of its two cuts, which is the potential's less what the bare slabs gain in DFT. Band edges are those of the unstrained bulk crystals in HSE06, plus any spin–orbit shift from r²SCAN in VASP, lined up by the atoms' potentials in each slab's middle, and followed to the interface along any field there.", "check_against_measurements": {"summary": "The valence offsets were compared with published measurements on 103 pairs, whatever face was measured, and the conduction offsets on 40, many of them derived from measured gaps. They were 0.91 and 0.93 eV off (root mean square). Half of the valence offsets were within 0.38 eV, but 19 missed by over 1 eV, and the worst by 3.9 eV. Sorted afterwards, those with a face that is said to be made neutral by a partly filled plane, or with a warning of a field, did no better than predicting no change, and those with a gap of over 6 eV were about 1.2 eV off. The work and the dipole are unchecked. About a fifth of the library was added after this comparison: most of its magnets, ordered alloys and semimetals, every crystal of over 24 atoms, and those with Pr, Nd or a noble gas.", "properties": {"valence offset": {"bar": "missed, with a mean error in a change of 0.92 eV, against a bar of 0.35 and 1.76 for predicting no change", "least_change_taken_as_resolved": "0.95 eV"}, "conduction offset": {"bar": "missed, with a mean error in a change of 0.70 eV, against a bar of 0.35 and 1.42 for predicting no change", "least_change_taken_as_resolved": "0.95 eV"}}}, "known_limit": "Our DFT code often warns that a k-mesh, which is shifted off Γ, lacks the crystal's symmetry. For 107 bulk crystals with that warning, the HSE06 gaps were within 0.1 eV of VASP's. Its effect on the slabs is untested.", "warnings": ["Nothing tests how far the two crystals would react in time, or whether this interface could be grown. Other faces, endings or oxygen contents can give very different values."], "substrate": {"formula": "BaSnO3", "space_group": "Pm-3m", "lattice_lengths_A": [4.123, 4.123, 4.123], "face": "(100)", "cells_in_the_ending": 1, "outer_planes_before_relaxing": "SnO₂, BaO at 2.1 Å", "on_the_relaxed_bare_face": "each element's outermost atom lies at a depth of 0.0 Å for O, 0.0 Å for Sn and 2.0 Å for Ba", "hse06_gap_eV": 2.58, "r2scan_rvv10_gap_without_spin_orbit_coupling_eV": 1.63, "spin_orbit_coupling_included": true, "bare_ionisation_energy_eV": 6.92, "bare_electron_affinity_eV": 4.34}, "film": {"formula": "BaO2", "space_group": "I4/mmm", "lattice_lengths_A": [3.79, 3.79, 6.813], "face": "(001)", "cells_in_the_ending": 1, "outer_planes_before_relaxing": "O, Ba at 0.7 Å, O at 1.5 Å", "on_the_relaxed_bare_face": "each element's outermost atom lies at a depth of 0.0 Å for O and 0.8 Å for Ba", "note": "The lattice lengths are the unstrained crystal's, and the bare levels the strained film's.", "hse06_gap_eV": 3.86, "r2scan_rvv10_gap_without_spin_orbit_coupling_eV": 2.68, "spin_orbit_coupling_included": true, "bare_ionisation_energy_eV": 5.46, "bare_electron_affinity_eV": 1.6}, "fit": "5 cells of BaO₂(001) on 4 of BaSnO₃(100), with [2-10] along [010], in 68.0 Å² and 190 atoms; the film is strained by −2.7% and −2.7% in the plane and +1.5% along its normal", "values": {"valence_offset_eV": 0.69, "conduction_offset_eV": 1.97, "work_of_separation_J_per_m2": 0.72, "shortest_distance_across_A": 2.5, "interface_dipole_eV": -0.77, "alignment": "staggered (type II), with the lower conduction edge in BaSnO₃ and the higher valence edge in BaO₂"}, "standard_errors": {}, "definitions": {"valence_offset_eV": "The film's valence edge less the substrate's.", "conduction_offset_eV": "The film's conduction edge less the substrate's.", "work_of_separation_J_per_m2": "The energy to part the interface into two relaxed slabs, with the film still strained.", "shortest_distance_across_A": "The shortest distance between an atom of the substrate and one of the film.", "interface_dipole_eV": "How far joining raises the film's levels against the substrate's, from where a common vacuum level puts them."}, "search": ["the learned potential PET-MAD, with D3's dispersion, relaxed 32 placings of 2 pairs of endings, and has a work of separation of 0.70 J/m² for this one", "BaSnO₃ ends, before relaxing and in one cell of its face, in SnO₂, BaO at 2.1 Å", "BaO₂ ends, before relaxing and in one cell of its face, in O, Ba at 0.7 Å, O at 1.5 Å"], "other_endings": ["in the same DFT with BaSnO₃ ending in BaO, SnO₂ at 2.1 Å, which ranks 0.25 J/m² behind: valence offset −0.19 eV, conduction offset +1.08 eV, dipole +0.34 eV and work of separation 0.48 J/m², with a bare ionisation energy of 4.93 eV for BaSnO₃ and O–O nearest across (its joined cell's furthest atom, of Ba, moved 0.43 Å)"], "bonding": "shortest distance across 2.50 Å (O–Sn, the film's atom first); contacts within 1.17 times their covalent radii and 0.7 Å of both atoms' shortest: Ba–O 11.8 per nm² at 3.09–3.22 Å", "structure": {"cell_A": [[8.247, 0.0, 0.0], [0.0, 8.247, 0.0], [0.0, 0.0, 53.76]], "symbols": "Ba O Sn O O Ba O Sn O O Ba O Sn O O Ba O Sn O O Ba O Sn O O Ba O Sn O O Ba O Sn O O Ba O Sn O O Ba O Sn O O Ba O Sn O O Ba O Sn O O Ba O Sn O O Ba O Sn O O Ba O Sn O O Ba O Sn O O Ba O Sn O O Ba O Sn O O Ba O Sn O O Ba O Sn O O Ba O Sn O O O Ba O O Ba O O Ba O O Ba O O Ba O O Ba O O Ba O O Ba O O Ba O O Ba O O Ba O O Ba O O Ba O O Ba O O Ba O O Ba O O Ba O O Ba O O Ba O O Ba O O Ba O O Ba O O Ba O O Ba O O Ba O O Ba O O Ba O O Ba O O Ba O O Ba O", "substrate_atoms": 100, "positions_from_the_learned_potential_A": [[0.0, 8.25, 7.19], [2.06, 2.06, 7.07], [2.06, 2.06, 9.11], [0.0, 2.06, 9.13], [2.06, 8.24, 9.13], [8.24, 8.24, 11.21], [2.06, 2.06, 11.18], [2.06, 2.06, 13.24], [0.0, 2.06, 13.24], [2.06, 0.0, 13.24], [0.0, 0.0, 15.3], [2.06, 2.06, 15.3], [2.06, 2.06, 17.36], [0.0, 2.06, 17.36], [2.06, 0.0, 17.36], [0.0, 0.0, 19.43], [2.06, 2.06, 19.43], [2.05, 2.06, 21.48], [8.24, 2.06, 21.48], [2.06, 8.24, 21.52], [8.25, 0.0, 23.57], [1.97, 2.09, 23.55], [1.99, 2.0, 25.57], [8.18, 2.02, 25.73], [2.14, 8.19, 25.52], [0.0, 4.12, 7.19], [2.06, 6.18, 7.07], [2.06, 6.18, 9.11], [0.0, 6.18, 9.13], [2.06, 4.12, 9.13], [8.24, 4.12, 11.21], [2.06, 6.19, 11.18], [2.06, 6.18, 13.24], [0.0, 6.18, 13.24], [2.06, 4.12, 13.24], [0.0, 4.12, 15.3], [2.06, 6.18, 15.3], [2.06, 6.18, 17.36], [0.0, 6.18, 17.36], [2.06, 4.12, 17.36], [0.0, 4.12, 19.43], [2.06, 6.18, 19.43], [2.06, 6.17, 21.48], [0.01, 6.18, 21.49], [2.07, 4.12, 21.49], [8.25, 4.13, 23.58], [2.05, 6.09, 23.55], [2.13, 6.11, 25.57], [0.07, 6.23, 25.73], [2.11, 4.05, 25.74], [4.12, 8.25, 7.19], [6.18, 2.06, 7.07], [6.18, 2.06, 9.11], [4.12, 2.06, 9.13], [6.19, 8.24, 9.13], [4.12, 8.24, 11.21], [6.18, 2.06, 11.18], [6.18, 2.06, 13.24], [4.12, 2.06, 13.24], [6.18, 0.0, 13.24], [4.12, 0.0, 15.3], [6.18, 2.06, 15.3], [6.18, 2.06, 17.36], [4.12, 2.06, 17.36], [6.18, 0.0, 17.36], [4.12, 0.0, 19.43], [6.18, 2.06, 19.43], [6.18, 2.07, 21.48], [4.12, 2.06, 21.52], [6.19, 0.01, 21.52], [4.12, 0.0, 23.54], [6.21, 2.16, 23.55], [6.12, 2.14, 25.57], [4.06, 1.99, 25.52], [6.11, 0.06, 25.52], [4.12, 4.12, 7.19], [6.18, 6.18, 7.07], [6.18, 6.18, 9.11], [4.12, 6.18, 9.13], [6.19, 4.12, 9.13], [4.12, 4.12, 11.21], [6.18, 6.19, 11.18], [6.18, 6.18, 13.24], [4.12, 6.18, 13.24], [6.18, 4.12, 13.24], [4.12, 4.12, 15.3], [6.18, 6.18, 15.3], [6.18, 6.18, 17.36], [4.12, 6.18, 17.36], [6.18, 4.12, 17.36], [4.12, 4.12, 19.43], [6.18, 6.18, 19.43], [6.2, 6.19, 21.48], [4.13, 6.18, 21.52], [6.19, 4.13, 21.49], [4.12, 4.13, 23.57], [6.27, 6.17, 23.55], [6.26, 6.26, 25.57], [4.18, 6.27, 25.53], [6.14, 4.2, 25.73], [7.42, 1.64, 46.69], [0.0, 4.12, 45.93], [0.82, 6.59, 45.2], [0.0, 4.13, 43.25], [0.83, 6.6, 42.51], [0.0, 4.13, 41.77], [7.43, 1.65, 39.81], [0.0, 4.13, 39.06], [0.83, 6.6, 38.31], [0.0, 4.13, 36.35], [0.83, 6.6, 35.6], [0.0, 4.13, 34.86], [7.43, 1.65, 32.89], [0.0, 4.12, 32.17], [0.8, 6.62, 31.41], [0.0, 4.13, 29.62], [0.72, 6.62, 28.74], [0.0, 4.12, 28.15], [0.82, 6.59, 46.69], [1.65, 0.82, 45.93], [2.47, 3.29, 45.2], [1.65, 0.83, 43.25], [2.48, 3.3, 42.51], [1.65, 0.83, 41.77], [0.83, 6.6, 39.81], [1.65, 0.83, 39.06], [2.48, 3.3, 38.31], [1.65, 0.83, 36.35], [2.48, 3.3, 35.6], [1.65, 0.83, 34.86], [0.83, 6.6, 32.89], [1.69, 0.83, 32.11], [2.49, 3.32, 31.41], [1.8, 0.94, 29.39], [2.5, 3.4, 28.74], [1.65, 0.9, 27.91], [4.12, 8.24, 46.69], [4.95, 2.47, 45.93], [5.77, 4.94, 45.2], [4.95, 2.48, 43.25], [5.78, 4.95, 42.51], [4.95, 2.48, 41.77], [4.13, 0.0, 39.81], [4.95, 2.48, 39.06], [5.78, 4.95, 38.31], [4.95, 2.48, 36.35], [5.78, 4.95, 35.6], [4.95, 2.48, 34.86], [4.13, 0.0, 32.89], [4.95, 2.44, 32.11], [5.75, 4.93, 31.41], [5.07, 2.32, 29.38], [5.75, 4.84, 28.74], [5.02, 2.48, 27.9], [5.77, 4.94, 46.69], [6.6, 7.41, 45.93], [7.42, 1.64, 45.2], [6.6, 7.43, 43.25], [7.43, 1.65, 42.51], [6.6, 7.43, 41.77], [5.78, 4.95, 39.81], [6.6, 7.43, 39.06], [7.43, 1.65, 38.31], [6.6, 7.43, 36.35], [7.43, 1.66, 35.6], [6.6, 7.43, 34.86], [5.78, 4.95, 32.89], [6.57, 7.42, 32.11], [7.44, 1.63, 31.41], [6.44, 7.31, 29.38], [7.53, 1.62, 28.74], [6.61, 7.34, 27.9], [2.47, 3.29, 46.69], [3.3, 5.77, 45.93], [4.12, 8.24, 45.2], [3.3, 5.78, 43.25], [4.13, 0.0, 42.51], [3.3, 5.78, 41.77], [2.48, 3.3, 39.81], [3.3, 5.78, 39.06], [4.13, 0.01, 38.31], [3.3, 5.78, 36.35], [4.13, 0.01, 35.6], [3.3, 5.78, 34.86], [2.48, 3.3, 32.89], [3.3, 5.81, 32.11], [4.13, 0.0, 31.41], [3.18, 5.92, 29.39], [4.13, 8.24, 27.94], [3.22, 5.76, 27.91]], "relaxed_positions_A": [[0.0, 8.25, 7.19], [2.06, 2.06, 7.07], [2.06, 2.06, 9.11], [0.0, 2.06, 9.13], [2.06, 8.24, 9.13], [8.24, 8.24, 11.21], [2.06, 2.06, 11.18], [2.06, 2.06, 13.24], [0.0, 2.06, 13.24], [2.06, 0.0, 13.24], [0.0, 0.0, 15.3], [2.06, 2.06, 15.3], [2.06, 2.06, 17.36], [0.0, 2.06, 17.36], [2.06, 0.0, 17.36], [0.0, 0.0, 19.43], [2.06, 2.06, 19.43], [2.05, 2.06, 21.48], [8.24, 2.06, 21.47], [2.06, 8.24, 21.5], [8.25, 0.0, 23.58], [1.96, 2.08, 23.54], [1.99, 1.98, 25.57], [8.17, 2.02, 25.71], [2.13, 8.18, 25.46], [0.0, 4.12, 7.19], [2.06, 6.18, 7.07], [2.06, 6.18, 9.11], [0.0, 6.18, 9.13], [2.06, 4.12, 9.13], [8.24, 4.12, 11.21], [2.06, 6.19, 11.18], [2.06, 6.18, 13.24], [0.0, 6.18, 13.24], [2.06, 4.12, 13.24], [0.0, 4.12, 15.3], [2.06, 6.18, 15.3], [2.06, 6.18, 17.36], [0.0, 6.18, 17.36], [2.06, 4.12, 17.36], [0.0, 4.12, 19.43], [2.06, 6.18, 19.43], [2.06, 6.17, 21.48], [0.01, 6.19, 21.47], [2.06, 4.11, 21.47], [8.25, 4.12, 23.6], [2.05, 6.08, 23.54], [2.14, 6.11, 25.57], [0.08, 6.23, 25.7], [2.11, 4.05, 25.7], [4.12, 8.25, 7.19], [6.18, 2.06, 7.07], [6.18, 2.06, 9.11], [4.12, 2.06, 9.13], [6.19, 8.24, 9.13], [4.12, 8.24, 11.21], [6.18, 2.06, 11.18], [6.18, 2.06, 13.24], [4.12, 2.06, 13.24], [6.18, 0.0, 13.24], [4.12, 0.0, 15.3], [6.18, 2.06, 15.3], [6.18, 2.06, 17.36], [4.12, 2.06, 17.36], [6.18, 0.0, 17.36], [4.12, 0.0, 19.43], [6.18, 2.06, 19.43], [6.18, 2.07, 21.48], [4.12, 2.06, 21.5], [6.19, 0.01, 21.5], [4.12, 0.0, 23.54], [6.2, 2.17, 23.54], [6.1, 2.14, 25.57], [4.05, 1.99, 25.46], [6.11, 0.07, 25.46], [4.12, 4.12, 7.19], [6.18, 6.18, 7.07], [6.18, 6.18, 9.11], [4.12, 6.18, 9.13], [6.19, 4.12, 9.13], [4.12, 4.12, 11.21], [6.18, 6.19, 11.18], [6.18, 6.18, 13.24], [4.12, 6.18, 13.24], [6.18, 4.12, 13.24], [4.12, 4.12, 15.3], [6.18, 6.18, 15.3], [6.18, 6.18, 17.36], [4.12, 6.18, 17.36], [6.18, 4.12, 17.36], [4.12, 4.12, 19.43], [6.18, 6.18, 19.43], [6.2, 6.19, 21.48], [4.13, 6.18, 21.5], [6.18, 4.13, 21.47], [4.12, 4.12, 23.58], [6.29, 6.17, 23.54], [6.26, 6.27, 25.57], [4.19, 6.26, 25.47], [6.14, 4.2, 25.71], [7.42, 1.64, 46.64], [-0.0, 4.11, 45.88], [0.82, 6.59, 45.15], [0.0, 4.12, 43.2], [0.83, 6.59, 42.45], [0.0, 4.12, 41.72], [7.42, 1.65, 39.75], [0.0, 4.12, 39.01], [0.83, 6.6, 38.26], [0.0, 4.12, 36.3], [0.83, 6.6, 35.55], [0.0, 4.12, 34.8], [7.42, 1.65, 32.84], [0.0, 4.12, 32.13], [0.8, 6.63, 31.36], [0.0, 4.12, 29.55], [0.71, 6.62, 28.71], [0.0, 4.12, 28.07], [0.82, 6.59, 46.64], [1.65, 0.81, 45.88], [2.47, 3.29, 45.15], [1.65, 0.83, 43.2], [2.48, 3.29, 42.45], [1.65, 0.82, 41.72], [0.83, 6.6, 39.75], [1.65, 0.83, 39.01], [2.48, 3.3, 38.26], [1.65, 0.82, 36.3], [2.48, 3.3, 35.55], [1.65, 0.82, 34.8], [0.83, 6.6, 32.84], [1.68, 0.83, 32.09], [2.51, 3.32, 31.36], [1.82, 0.96, 29.29], [2.5, 3.42, 28.7], [1.66, 0.91, 27.81], [4.12, 8.23, 46.64], [4.95, 2.46, 45.88], [5.77, 4.94, 45.15], [4.95, 2.48, 43.2], [5.78, 4.94, 42.45], [4.95, 2.47, 41.72], [4.12, -0.0, 39.75], [4.95, 2.47, 39.01], [5.77, 4.95, 38.26], [4.95, 2.47, 36.3], [5.78, 4.95, 35.55], [4.95, 2.47, 34.8], [4.12, -0.0, 32.84], [4.95, 2.44, 32.09], [5.74, 4.92, 31.36], [5.08, 2.3, 29.28], [5.75, 4.82, 28.7], [5.03, 2.46, 27.81], [5.77, 4.94, 46.64], [6.6, 7.41, 45.88], [7.42, 1.64, 45.15], [6.6, 7.42, 43.2], [7.42, 1.65, 42.45], [6.6, 7.42, 41.72], [5.77, 4.95, 39.75], [6.6, 7.42, 39.01], [7.42, 1.65, 38.26], [6.6, 7.42, 36.3], [7.42, 1.65, 35.55], [6.6, 7.42, 34.8], [5.77, 4.95, 32.84], [6.57, 7.42, 32.09], [7.45, 1.62, 31.36], [6.43, 7.29, 29.28], [7.54, 1.62, 28.7], [6.59, 7.33, 27.81], [2.47, 3.29, 46.64], [3.3, 5.76, 45.88], [4.12, 8.24, 45.15], [3.3, 5.77, 43.2], [4.13, -0.0, 42.45], [3.3, 5.77, 41.72], [2.48, 3.3, 39.75], [3.3, 5.77, 39.01], [4.13, 0.0, 38.26], [3.3, 5.77, 36.3], [4.13, 0.0, 35.55], [3.3, 5.77, 34.8], [2.48, 3.3, 32.84], [3.3, 5.8, 32.09], [4.12, 0.0, 31.35], [3.17, 5.94, 29.29], [4.13, 8.24, 27.99], [3.21, 5.78, 27.81]], "largest_force_eV_per_A": 0.029}, "notes_on_the_results": {"warnings": ["In the slab of BaO₂, the elements' potentials have shifted from the bulk's by amounts that differ by 0.35 eV, and their mean places its edges."]}, "run_times": ["structure search with the learned potential PET-MAD and D3 (190 atoms): 471 s on 16 vCPUs (AMD EPYC).", "r²SCAN+rVV10 potentials and edges of a bulk crystal in our DFT code, 2 runs (3 to 5 atoms): 4 to 8 s each on 16 vCPUs (AMD EPYC, Intel Xeon).", "HSE06 band edges of a bulk crystal in our DFT code, 2 runs (3 to 5 atoms): 6 to 8 s each on 16 vCPUs (AMD EPYC).", "r²SCAN+rVV10 relaxation of a slab in our DFT code, 5 runs (90 to 190 atoms): 28 to 574 s each on 16 vCPUs (AMD EPYC, Intel Xeon).", "r²SCAN+rVV10 single point of a slab in our DFT code, 2 runs (190 atoms): 205 to 234 s each on 60 vCPUs (AMD EPYC, Intel Xeon).", "r²SCAN+rVV10 single point of a slab in our DFT code, 3 runs (90 to 100 atoms): 48 to 60 s each on 16 vCPUs (AMD EPYC)."]}